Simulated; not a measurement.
{"series": "Core-level shifts of the host's atoms around a guest on a site of Ga next to an interstitial O in crystalline InGaZnO₄, with Ga and Zn ordered in rows", "what_changes": "the guest and the charge, and with them at times the shape or the kind of site", "about": "These values are gathered from the members' own records, and the series may have further members that aren't given here. A pair of members is compared in the methods that have both. The methods disagree on it if two put it in opposite orders, each by more than any stated margin, and it's otherwise too close to tell if one is within that margin. Signs are counted likewise. A percentage is null where the mean size is within the margin. Agreement between methods doesn't show that they're right.", "quantities": [{"quantity": "the Zn 2p shift of the defect's own Zn, or else of the one whose bonds it changes most, or if our count of bonds finds none, of the one within 5.5 Å that has the largest initial-state shift, against its own site in the perfect crystal (or, if it's on none, the mean of the sites), in eV", "methods_and_checks": ["Each is a ΔSCF shift in VASP, with a whole core hole, on r²SCAN's structure in a cell of 168 sites, and is positive for a higher binding energy. A small v is a vacancy. This method missed its lab check: r²SCAN's shifts of hosts' atoms were a mean 56% off those measured for the same bonds at surfaces, at interfaces and in films, mostly too large at charged defects and too small at neutral ones, and its shifts of guests were 89% off. That of Si–H in silicon had the wrong sign, and no metal's line was checked."], "members": [{"member": "Al_Ga–O_i(+2)", "note": "The Zn is on or near a site of its own, 2.8 Å from the nearest part of the defect, and has 5 O at 1.94 to 2.29 Å.", "r²SCAN": 1.06, "HSE06": 1.09, "PBEsol": 0.98}, {"member": "Si_Ga–O_i(+1)", "note": "The Zn is on or near a site of its own, 3.1 Å from the nearest part of the defect, and has 5 O at 1.94 to 2.41 Å. It was chosen for its initial-state shift. The site of O that holds O and O is of kind 4 of 4, which has 1 Ga at 1.94 Å and 3 In at 2.21 to 2.23 Å in the perfect crystal.", "r²SCAN": 0.51, "HSE06": 0.52, "PBEsol": 0.49}, {"member": "Sn_Ga–O_i(-1)", "note": "The Zn is on or near a site of its own, 1.9 Å from the nearest part of the defect, and has 6 O at 1.88 to 2.30 Å. It was chosen for its initial-state shift.", "r²SCAN": -0.84, "HSE06": -0.88, "PBEsol": -0.81}], "agreement": {"margin": 0.1, "all methods": {"on_each_member's_sign": {"agree": 3, "disagree": 0}, "on_each_pair's_order": {"agree": 3, "disagree": 0}}, "HSE06 against r²SCAN": {"on_each_member's_sign": {"agree": 3, "disagree": 0}, "on_each_pair's_order": {"agree": 3, "disagree": 0}, "mean_difference": 0.0, "mean_absolute_difference_as_percent_of_the_mean_size": 3.3, "mean_absolute_difference_in_changes_between_members_as_percent_of_their_mean_size": 3.7}, "PBEsol against r²SCAN": {"on_each_member's_sign": {"agree": 3, "disagree": 0}, "on_each_pair's_order": {"agree": 3, "disagree": 0}, "mean_difference": -0.0233, "mean_absolute_difference_as_percent_of_the_mean_size": 5.4, "mean_absolute_difference_in_changes_between_members_as_percent_of_their_mean_size": 5.8}}}, {"quantity": "the O 1s shift of any O that is bonded to H, or else of the defect's own O, or else of the one whose bonds it changes most, or if our count of bonds finds none, of the one within 5.5 Å that has the largest initial-state shift, against its own site in the perfect crystal (or, if it's on none, the mean of the sites), in eV", "methods_and_checks": ["Each is a ΔSCF shift in VASP, with a whole core hole, on r²SCAN's structure in a cell of 168 sites, and is positive for a higher binding energy. A small v is a vacancy. This method missed its lab check: r²SCAN's shifts of hosts' atoms were a mean 56% off those measured for the same bonds at surfaces, at interfaces and in films, mostly too large at charged defects and too small at neutral ones, and its shifts of guests were 89% off. That of Si–H in silicon had the wrong sign, and no metal's line was checked."], "members": [{"member": "Al_Ga–O_i(-2)", "note": "The O is part of the defect itself, on no site of O's own or sharing one, and has 1 Ga at 1.87 Å, 3 Zn at 1.98 to 2.15 Å and 1 O at 2.42 Å.", "r²SCAN": -2.16, "HSE06": -2.2, "PBEsol": -1.98}, {"member": "Al_Ga–O_i(0)", "note": "The O is part of the defect itself, on no site of O's own or sharing one, and has 1 O at 1.45 Å, 1 Al at 1.83 Å and 1 In at 2.19 Å. The site of O that holds O and O is of kind 4 of 4, which has 1 Ga at 1.94 Å and 3 In at 2.21 to 2.23 Å in the perfect crystal.", "r²SCAN": 1.74, "HSE06": 1.83, "PBEsol": 1.63}, {"member": "Si_Ga–O_i(+1)", "note": "The O is part of the defect itself, on no site of O's own or sharing one, and has 1 O at 1.44 Å, 1 Si at 1.76 Å and 1 In at 2.26 Å. The site of O that holds O and O is of kind 4 of 4, which has 1 Ga at 1.94 Å and 3 In at 2.21 to 2.23 Å in the perfect crystal.", "r²SCAN": 2.55, "HSE06": 2.66, "PBEsol": 2.42}, {"member": "Si_Ga–O_i(-1)", "note": "The O is part of the defect itself, on no site of O's own or sharing one, and has 1 Si at 1.66 Å and 2 Zn at 1.93 to 2.09 Å. The empty site of O is of kind 2 of 4, which has 2 Ga at 1.89 to 1.90 Å and 2 Zn at 1.99 to 2.34 Å in the perfect crystal.", "r²SCAN": -0.84, "HSE06": -0.89, "PBEsol": -0.81}, {"member": "Sn_Ga–O_i(-1)", "note": "The O is part of the defect itself, on no site of O's own or sharing one, and has 2 Zn at 1.87 to 1.88 Å, 1 Sn at 1.93 Å and 1 O at 2.44 Å.", "r²SCAN": -2.14, "HSE06": -2.21, "PBEsol": -1.95}], "agreement": {"margin": 0.1, "all methods": {"on_each_member's_sign": {"agree": 5, "disagree": 0}, "on_each_pair's_order": {"agree": 9, "disagree": 0, "too_close_to_tell": 1}}, "HSE06 against r²SCAN": {"on_each_member's_sign": {"agree": 5, "disagree": 0}, "on_each_pair's_order": {"agree": 9, "disagree": 0, "too_close_to_tell": 1}, "mean_difference": 0.008, "mean_absolute_difference_as_percent_of_the_mean_size": 3.8, "mean_absolute_difference_in_changes_between_members_as_percent_of_their_mean_size": 3.8}, "PBEsol against r²SCAN": {"on_each_member's_sign": {"agree": 5, "disagree": 0}, "on_each_pair's_order": {"agree": 9, "disagree": 0, "too_close_to_tell": 1}, "mean_difference": 0.032, "mean_absolute_difference_as_percent_of_the_mean_size": 6.8, "mean_absolute_difference_in_changes_between_members_as_percent_of_their_mean_size": 7.0}}}]}